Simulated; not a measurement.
{"formula": "Ba2Cu3F12", "space_group": "P-1", "property": "infrared spectrum", "method": {"name": "PBEsol+U (U = 7 eV on Cu), from the harmonic vibrations at Γ and the Born charges", "program": "dft", "known_error": "In our tests of r²SCAN on 200 measured infrared and Raman lines of 41 crystals, half of the frequencies were within 1.6% and nine in ten within 7%, soft ones worst, but no intensity was compared with a measurement; none of those tests was on a magnet or was in PBEsol+U."}, "notes": ["By symmetry, the optical modes are 24Ag, seen in Raman spectra alone; and 24Au, seen in infrared spectra alone.", "Only a few kinds of bond are examined in naming a mode's motion, so it may also stretch others.", "The lines are at their harmonic, transverse frequencies. Stability away from Γ wasn't calculated. Intensities are areas, averaged over directions and for a mole of the formula as it's written. A relative one has the largest as 100, and is null where symmetry forbids the line. Only the main shares of the kinetic energy are given.", "The remaining notes are on the crystal's structure and ground state.", "r²SCAN can choose the wrong magnetic order, or give one to a crystal that really has none."], "caution": "Some of these results are doubtful; see the notes after them.", "values": {"infrared_active_lines": 24, "strongest_line_cm-1": 485, "its_intensity_km_per_mol": 436, "total_intensity_km_per_mol": 3270, "highest_polar_longitudinal_frequency_cm-1": 542, "lines": [{"frequency_cm-1": 75, "symmetry": "Ag", "relative_intensity": null, "raman_active": true, "kinetic_energy": "Ba 84%"}, {"frequency_cm-1": 78, "symmetry": "Au", "relative_intensity": 30, "raman_active": false, "kinetic_energy": "Ba 54%, F 29%, Cu 17%"}, {"frequency_cm-1": 81, "symmetry": "Ag", "relative_intensity": null, "raman_active": true, "kinetic_energy": "Ba 74%, F 20%"}, {"frequency_cm-1": 83, "symmetry": "Au", "relative_intensity": 29, "raman_active": false, "kinetic_energy": "Ba 55%, F 24%, Cu 20%"}, {"frequency_cm-1": 90, "symmetry": "Ag", "relative_intensity": null, "raman_active": true, "kinetic_energy": "F 55%, Ba 37%"}, {"frequency_cm-1": 94, "symmetry": "Ag", "relative_intensity": null, "raman_active": true, "kinetic_energy": "Ba 76%, F 17%"}, {"frequency_cm-1": 111, "symmetry": "Au", "relative_intensity": 14, "raman_active": false, "kinetic_energy": "F 65%, Cu 25%"}, {"frequency_cm-1": 115, "symmetry": "Au", "relative_intensity": 8, "raman_active": false, "kinetic_energy": "F 64%, Cu 26%"}, {"frequency_cm-1": 118, "symmetry": "Au", "relative_intensity": 32, "raman_active": false, "kinetic_energy": "F 56%, Ba 33%"}, {"frequency_cm-1": 120, "symmetry": "Ag", "relative_intensity": null, "raman_active": true, "kinetic_energy": "F 76%, Cu 22%"}, {"frequency_cm-1": 127, "symmetry": "Ag", "relative_intensity": null, "raman_active": true, "kinetic_energy": "F 84%"}, {"frequency_cm-1": 146, "symmetry": "Au", "relative_intensity": 8, "raman_active": false, "kinetic_energy": "F 53%, Cu 44%"}, {"frequency_cm-1": 150, "symmetry": "Ag", "relative_intensity": null, "raman_active": true, "kinetic_energy": "F 73%, Cu 22%"}, {"frequency_cm-1": 153, "symmetry": "Au", "relative_intensity": 3, "raman_active": false, "kinetic_energy": "F 48%, Cu 48%"}, {"frequency_cm-1": 164, "symmetry": "Ag", "relative_intensity": null, "raman_active": true, "kinetic_energy": "F 71%, Cu 27%"}, {"frequency_cm-1": 172, "symmetry": "Au", "relative_intensity": 13, "raman_active": false, "kinetic_energy": "F 73%, Cu 20%"}, {"frequency_cm-1": 182, "symmetry": "Ag", "relative_intensity": null, "raman_active": true, "kinetic_energy": "F 79%, Cu 21%"}, {"frequency_cm-1": 189, "symmetry": "Ag", "relative_intensity": null, "raman_active": true, "kinetic_energy": "F 87%"}, {"frequency_cm-1": 192, "symmetry": "Au", "relative_intensity": 28, "raman_active": false, "kinetic_energy": "F 73%, Cu 26%"}, {"frequency_cm-1": 196, "symmetry": "Ag", "relative_intensity": null, "raman_active": true, "kinetic_energy": "F 88%"}, {"frequency_cm-1": 206, "symmetry": "Au", "relative_intensity": 13, "raman_active": false, "kinetic_energy": "F 88%"}, {"frequency_cm-1": 208, "symmetry": "Au", "relative_intensity": 10, "raman_active": false, "kinetic_energy": "F 71%, Cu 28%"}, {"frequency_cm-1": 227, "symmetry": "Au", "relative_intensity": 34, "raman_active": false, "kinetic_energy": "F 78%, Cu 22%"}, {"frequency_cm-1": 237, "symmetry": "Ag", "relative_intensity": null, "raman_active": true, "kinetic_energy": "F 95%"}, {"frequency_cm-1": 240, "symmetry": "Ag", "relative_intensity": null, "raman_active": true, "kinetic_energy": "F 93%"}, {"frequency_cm-1": 250, "symmetry": "Au", "relative_intensity": 24, "raman_active": false, "kinetic_energy": "F 85%"}, {"frequency_cm-1": 258, "symmetry": "Ag", "relative_intensity": null, "raman_active": true, "kinetic_energy": "F 85%"}, {"frequency_cm-1": 269, "symmetry": "Ag", "relative_intensity": null, "raman_active": true, "kinetic_energy": "F 91%"}, {"frequency_cm-1": 270, "symmetry": "Au", "relative_intensity": 35, "raman_active": false, "kinetic_energy": "F 91%"}, {"frequency_cm-1": 277, "symmetry": "Ag", "relative_intensity": null, "raman_active": true, "kinetic_energy": "F 90%"}, {"frequency_cm-1": 288, "symmetry": "Au", "relative_intensity": 40, "raman_active": false, "kinetic_energy": "F 83%, Cu 17%"}, {"frequency_cm-1": 303, "symmetry": "Au", "relative_intensity": 9, "raman_active": false, "kinetic_energy": "F 81%, Cu 18%"}, {"frequency_cm-1": 312, "symmetry": "Ag", "relative_intensity": null, "raman_active": true, "kinetic_energy": "F 76%, Cu 24%"}, {"frequency_cm-1": 316, "symmetry": "Au", "relative_intensity": 11, "raman_active": false, "kinetic_energy": "F 92%"}, {"frequency_cm-1": 336, "symmetry": "Ag", "relative_intensity": null, "raman_active": true, "kinetic_energy": "F 99%", "motion": "stretches Cu–F"}, {"frequency_cm-1": 351, "symmetry": "Au", "relative_intensity": 32, "raman_active": false, "kinetic_energy": "F 93%", "motion": "stretches Cu–F"}, {"frequency_cm-1": 369, "symmetry": "Au", "relative_intensity": 16, "raman_active": false, "kinetic_energy": "F 80%, Cu 20%", "motion": "stretches Cu–F"}, {"frequency_cm-1": 371, "symmetry": "Ag", "relative_intensity": null, "raman_active": true, "kinetic_energy": "F 100%", "motion": "stretches Cu–F"}, {"frequency_cm-1": 425, "symmetry": "Ag", "relative_intensity": null, "raman_active": true, "kinetic_energy": "F 85%", "motion": "stretches Cu–F"}, {"frequency_cm-1": 432, "symmetry": "Au", "relative_intensity": 68, "raman_active": false, "kinetic_energy": "F 83%, Cu 17%", "motion": "stretches Cu–F"}, {"frequency_cm-1": 446, "symmetry": "Ag", "relative_intensity": null, "raman_active": true, "kinetic_energy": "F 91%", "motion": "stretches Cu–F"}, {"frequency_cm-1": 452, "symmetry": "Ag", "relative_intensity": null, "raman_active": true, "kinetic_energy": "F 86%", "motion": "stretches Cu–F"}, {"frequency_cm-1": 481, "symmetry": "Au", "relative_intensity": 64, "raman_active": false, "kinetic_energy": "F 74%, Cu 26%", "motion": "stretches Cu–F"}, {"frequency_cm-1": 485, "symmetry": "Au", "relative_intensity": 100, "raman_active": false, "kinetic_energy": "F 64%, Cu 36%", "motion": "stretches Cu–F"}, {"frequency_cm-1": 488, "symmetry": "Au", "relative_intensity": 84, "raman_active": false, "kinetic_energy": "F 77%, Cu 23%", "motion": "stretches Cu–F"}, {"frequency_cm-1": 494, "symmetry": "Ag", "relative_intensity": null, "raman_active": true, "kinetic_energy": "F 67%, Cu 33%", "motion": "stretches Cu–F"}, {"frequency_cm-1": 500, "symmetry": "Au", "relative_intensity": 44, "raman_active": false, "kinetic_energy": "F 74%, Cu 26%", "motion": "stretches Cu–F"}, {"frequency_cm-1": 523, "symmetry": "Ag", "relative_intensity": null, "raman_active": true, "kinetic_energy": "F 79%, Cu 21%", "motion": "stretches Cu–F"}]}, "structure": {"cell": {"a": 5.268, "b": 6.831, "c": 7.389, "alpha": 64.28, "beta": 71.01, "gamma": 73.35}, "sites": [["Ba", "2i", 0.2093, 0.2943, 0.2581], ["Cu", "1a", 0, 0, 0], ["Cu", "2i", 0.44, 0.7227, 0.337], ["F", "2i", 0.0503, 0.7179, 1.0001], ["F", "2i", 0.1066, 0.8861, 0.2586], ["F", "2i", 0.254, 0.4637, 0.5418], ["F", "2i", 0.3771, 0.0311, 0.8401], ["F", "2i", 0.3206, 0.8453, 0.5389], ["F", "2i", 0.4686, 0.4074, 0.8554]], "relaxed_in": "r²SCAN", "starting_structure": "a guess, made by putting other elements into another crystal's structure, and relaxing or resizing it with learned potentials"}, "ground_state": {"method": "r²SCAN", "program": "dft", "energy_above_hull_meV_per_atom": 0, "magnetic_order": "antiferromagnetic"}, "notes_on_the_results": {"notes": ["For one entry of the Born tensor of the site F3, PBEsol+U, on its own structure, gives −0.02 e and HSE06 gives 10.77 e. So large a difference is rare in our runs, and either calculation's Born charges may be far off, as may any figure that rests on them.", "In r²SCAN the gap is under 0.3 eV, so the crystal was relaxed again in PBEsol+U, with a U of 7 eV on Cu. These results are for that crystal, and the structure that is given is the one from which it began. The new cell is 0.1% larger, and its gap on the k-mesh is 1.14 eV.", "The second strongest line, at 488 cm⁻¹, is 84% as strong as the strongest, so a small error could make them change places.", "The Born charges, as means over directions and each element's atoms, are 2.83 for Ba, 2.19 for Cu and −1.02 for F. A line's dipole needn't follow from the mean Born charges, since their principal values run from 1.59 to 2.80 for Cu and from −1.77 to −0.48 for F.", "The remaining notes are on the crystal's structure and ground state.", "Without a U, the gap in r²SCAN of a compound with moments on an open d shell can be several times too narrow."]}, "run_times": {"this_property": ["PBEsol+U single point, 3 runs (34 atoms, spin-polarised): from 13 s to 49 s (both of those: 36 k-points) on 16 vCPUs, summing to 95 s.", "PBEsol+U search for the lowest filling of the orbitals (34 atoms, 8 k-points, spin-polarised, light settings): 5.3 min on 4 vCPUs (Intel Xeon).", "PBEsol+U relaxation (34 atoms, 48 k-points, spin-polarised, 9 steps): 73 s on 16 vCPUs (Intel Xeon).", "PBEsol+U single point with band energies, 2 runs (34 atoms, 120 k-points, spin-polarised): 59 s (bands at 92 k-points) and 80 s (bands at 21 k-points) on 16 vCPUs.", "PBEsol+U DFPT Γ-point phonons, permittivity and Born charges with their ground state (34 atoms, 60 k-points, further k-points of its own for the field's response, spin-polarised): 11 min on 16 vCPUs (Intel Xeon).", "Together these used 4.5 vCPU-hours."]}}